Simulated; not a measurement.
{"formula": "GdThB8", "space_group": "Cmmm", "property": "orbital make-up of the electronic states", "method": {"name": "r²SCAN, with Löwdin's projections of the states", "program": "our DFT code", "known_error": "In our tests on 61 crystals, our DFT code and VASP agreed within 0.05 eV on a centre and 1 point on a share nine times in ten, but another choice of orbitals often changes a share by 10 to 60% of itself, and typically moves a centre by 0.1 eV, or by 0.3 for an early metal's d and 0.7 for a metal's p."}, "notes": ["Our DFT code projects the states on free atoms' orbitals, made orthogonal by Löwdin's method, and our own script averages over energy, so counts and shares are approximate.", "A shell's centre is the mean energy of the middle 80% of its filled states, over all its element's atoms, and its marks are the means around their 10% and 90% points. Its count includes its share of the bonds, so a formally empty shell has one too.", "r²SCAN puts Gd's filled 4f states about 3 eV too high, and its empty ones too low.", "Energies are from the Fermi level, and states are counted down to −12 eV, or −17 for Gd 5d, Th 6d and B 2p. A shell may have gaps between its marks, so its centre is a mean and needn't be a level. Weight in a distant band can pull a mark far out, and the centre too.", "Densities of states are of both spins, and are converged to about 5%, except beside narrow peaks and in dips. Those at the Fermi level are averaged over about 0.1 eV, so beside a steep edge they take in its tail.", "The rest of the states lies in shells that aren't named, such as most elements' outer s, or in no orbital, as between the atoms. Most metals' empty p shells aren't projected on, so their neighbours' counts and shares take in part of that weight.", "The d shells of Gd and Th are wide enough to take in part of the neighbours' states, so their weight in the filled states and at the Fermi level can be too high.", "The f shell of Th is empty in the free atom, so its count is mixed in from other states, and its weight in the filled states and at the Fermi level depends much on the projection.", "These states are calculated without spin–orbit coupling, which would split Gd 4f, Th 5f and Th 6d.", "The remaining notes are on the crystal's structure and ground state.", "r²SCAN can choose the wrong magnetic order in a metal."], "structure": {"cell": {"a": 10.092, "b": 10.264, "c": 4.089}, "sites": [["Gd", "4i", 0, 0.1819, 0], ["Th", "4g", 0.3142, 0, 0], ["B", "4h", 0.0892, 0, 0.5], ["B", "4j", 0, 0.4119, 0.5], ["B", "8m", 0.25, 0.25, 0.2022], ["B", "8q", 0.1427, 0.3175, 0.5], ["B", "8q", 0.1811, 0.1437, 0.5]], "relaxed_in": "r²SCAN", "starting_structure": "a guess, made by putting other elements into another crystal's structure, and relaxing or resizing it with learned potentials"}, "values": {"filled_shells": {"Gd 5d": {"electrons_per_atom": 1.9, "centre_eV": -3.97, "lower_mark_eV": -9.8, "upper_mark_eV": -0.7}, "Gd 4f": {"electrons_per_atom": 7.1, "centre_eV": -5.24, "lower_mark_eV": -5.4, "upper_mark_eV": -5.0}, "Th 6d": {"electrons_per_atom": 2.3, "centre_eV": -4.47, "lower_mark_eV": -10.1, "upper_mark_eV": -0.9}, "Th 5f": {"electrons_per_atom": 0.7, "centre_eV": -2.6, "lower_mark_eV": -7.1, "upper_mark_eV": -0.3}, "B 2p": {"electrons_per_atom": 2.4, "centre_eV": -5.28, "lower_mark_eV": -10.9, "upper_mark_eV": -2.0}}, "states_at_the_fermi_level_per_eV_per_atom": 0.16, "mean_states_per_eV_per_atom_in_ranges_from_the_fermi_level": {"−1.5 to 0 eV": 0.15, "−0.3 to 0 eV": 0.16, "0 to 0.3 eV": 0.17, "0 to 1.5 eV": 0.27}, "shares_at_the_fermi_level_percent": {"B 2p": 42, "Th 5f": 18, "Gd 5d": 16, "Th 6d": 14, "Gd 4f": 4, "the rest": 5}, "states_at_the_fermi_level_per_eV_per_atom_of_its_element": {"Gd 5d": 0.25, "Gd 4f": 0.065, "Th 6d": 0.23, "Th 5f": 0.3, "B 2p": 0.085}}, "ground_state": {"method": "r²SCAN", "program": "our DFT code", "energy_above_hull_meV_per_atom": 2, "magnetic_order": "antiferromagnetic"}, "notes_on_the_results": {"notes": ["Within 1.5 eV of the Fermi level the density of states, per eV and atom and averaged over about 0.1 eV, is highest (0.47) at the upper end of that range. Within 1.5 eV of the Fermi level it is lowest (0.12) at −0.90 eV."]}, "run_times": {"this_property": ["Our DFT code, r²SCAN single point with density of states (40 atoms, 5×5×5 k-mesh, 900-point k-mesh for the density of states, spin-polarised): 1.9 min on 16 vCPUs (AMD EPYC)."]}}